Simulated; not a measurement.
{"material": "C2/c Ta₂O₅(110) on Fm-3m LiBr(100)", "family": "junctions of semiconductors and insulators", "design": {"substrate": "LiBr", "film": "Ta2O5", "fit": 1}, "method": "One abrupt interface between two stoichiometric slabs in vacuum, at 0 K, with the film strained to the substrate. Indices are on the axes of each space group's standard setting. Each crystal was relaxed beforehand in r²SCAN+rVV10 in VASP. The learned potential PET-MAD ranked its faces and endings, and with D3 chose the arrangement, and but for magnetic metals and some other magnets set the film's thinning and inner displacements and each slab's far face, which DFT holds as they are. r²SCAN+rVV10 in our DFT code (PAW, 480 eV, dipole correction) relaxed up to 6 Å on each side of the interface, and the same atoms of each slab alone, for up to three pairs of endings. The values are those of the pair with the highest work of separation less the cost of its two cuts, which is the potential's less what the bare slabs gain in DFT. Band edges are those of the unstrained bulk crystals in HSE06, plus any spin–orbit shift from r²SCAN in VASP, lined up by the atoms' potentials in each slab's middle, and followed to the interface along any field there.", "check_against_measurements": {"summary": "The valence offsets were compared with published measurements on 103 pairs, whatever face was measured, and the conduction offsets on 40, many of them derived from measured gaps. They were 0.91 and 0.93 eV off (root mean square). Half of the valence offsets were within 0.38 eV, but 19 missed by over 1 eV, and the worst by 3.9 eV. Sorted afterwards, those with a face that is said to be made neutral by a partly filled plane, or with a warning of a field, did no better than predicting no change, and those with a gap of over 6 eV were about 1.2 eV off. The work and the dipole are unchecked. About a fifth of the library was added after this comparison: most of its magnets, ordered alloys and semimetals, every crystal of over 24 atoms, and those with Pr, Nd or a noble gas.", "properties": {"valence offset": {"bar": "missed, with a mean error in a change of 0.92 eV, against a bar of 0.35 and 1.76 for predicting no change", "least_change_taken_as_resolved": "0.95 eV"}, "conduction offset": {"bar": "missed, with a mean error in a change of 0.70 eV, against a bar of 0.35 and 1.42 for predicting no change", "least_change_taken_as_resolved": "0.95 eV"}}}, "known_limit": "Our DFT code often warns that a k-mesh, which is shifted off Γ, lacks the crystal's symmetry. For 107 bulk crystals with that warning, the HSE06 gaps were within 0.1 eV of VASP's. Its effect on the slabs is untested.", "warnings": ["This is the B form of Ta₂O₅, which is made under pressure, and not the form of usual films.", "Nothing tests how far the two crystals would react in time, or whether this interface could be grown. Other faces, endings or oxygen contents can give very different values."], "caution": "Some of these results are doubtful; see the notes after them.", "substrate": {"formula": "LiBr", "space_group": "Fm-3m", "lattice_lengths_A": [5.442, 5.442, 5.442], "face": "(100)", "cells_in_the_ending": 1, "outer_planes_before_relaxing": "LiBr, LiBr at 2.7 Å", "on_the_relaxed_bare_face": "each element's outermost atom lies at a depth of 0.0 Å for Br and 0.2 Å for Li", "hse06_gap_eV": 6.13, "r2scan_rvv10_gap_without_spin_orbit_coupling_eV": 5.91, "spin_orbit_coupling_included": true, "bare_ionisation_energy_eV": 7.13, "bare_electron_affinity_eV": 0.99}, "film": {"formula": "Ta2O5", "space_group": "C2/c", "lattice_lengths_A": [12.798, 4.838, 5.511], "face": "(110)", "cells_in_the_ending": 1, "outer_planes_before_relaxing": "TaO₂, O₂ at 1.0 Å, TaO at 1.4 Å, TaO at 2.2 Å", "on_the_relaxed_bare_face": "each element's outermost atom lies at a depth of 0.0 Å for O and 0.6 Å for Ta", "note": "The lattice lengths are the unstrained crystal's, and the bare levels the strained film's.", "hse06_gap_eV": 4.69, "r2scan_rvv10_gap_without_spin_orbit_coupling_eV": 3.68, "spin_orbit_coupling_included": true, "bare_ionisation_energy_eV": 7.53, "bare_electron_affinity_eV": 2.84}, "fit": "2 cells of Ta₂O₅(110) on 5 of LiBr(100), with [001] along [001], in 74.0 Å² and 182 atoms; the film is strained by +2.8% and −1.8% in the plane and +0.1% along its normal", "values": {"valence_offset_eV": -0.92, "conduction_offset_eV": -2.37, "work_of_separation_J_per_m2": 0.7, "shortest_distance_across_A": 1.96, "interface_dipole_eV": -0.52, "alignment": "staggered (type II), with the lower conduction edge in Ta₂O₅ and the higher valence edge in LiBr"}, "standard_errors": {}, "definitions": {"valence_offset_eV": "The film's valence edge less the substrate's.", "conduction_offset_eV": "The film's conduction edge less the substrate's.", "work_of_separation_J_per_m2": "The energy to part the interface into two relaxed slabs, with the film still strained.", "shortest_distance_across_A": "The shortest distance between an atom of the substrate and one of the film.", "interface_dipole_eV": "How far joining raises the film's levels against the substrate's, from where a common vacuum level puts them."}, "search": ["the learned potential PET-MAD, with D3's dispersion, relaxed 32 placings, and has a work of separation of 0.65 J/m² for this one", "LiBr ends, before relaxing and in one cell of its face, in LiBr, LiBr at 2.7 Å", "Ta₂O₅ ends, before relaxing and in one cell of its face, in TaO₂, O₂ at 1.0 Å, TaO at 1.4 Å, TaO at 2.2 Å"], "other_endings": [], "bonding": "shortest distance across 1.96 Å (O–Li, the film's atom first); contacts within 1.17 times their covalent radii and 0.7 Å of both atoms' shortest: O–Li 6.8 per nm² at 1.96–2.14 Å, Ta–Br 2.7 per nm² at 2.63–2.65 Å", "structure": {"cell_A": [[3.848, 3.848, 0.0], [-11.543, 7.696, 0.0], [0.0, 0.0, 50.4]], "symbols": "Li Br Li Br Li Br Li Br Li Br Li Br Li Br Li Br Li Br Li Br Li Br Li Br Li Br Li Br Li Br Li Br Li Br Li Br Li Br Li Br Li Br Li Br Li Br Li Br Li Br Li Br Li Br Li Br Li Br Li Br Li Br Li Br Li Br Li Br Li Br O Ta O O O Ta O O Ta O O O Ta O O Ta O O O Ta O O Ta O O O Ta O O Ta O O O Ta O O Ta O O O Ta O O Ta O O O Ta O O Ta O O O Ta O O Ta O O O Ta O O Ta O O O Ta O O Ta O O O Ta O O Ta O O O Ta O O Ta O O O Ta O O Ta O O O Ta O O Ta O O O Ta O O Ta O O O Ta O", "substrate_atoms": 70, "positions_from_the_learned_potential_A": [[-11.54, 7.7, 7.35], [-5.77, 9.62, 7.12], [-5.76, 9.63, 9.83], [-7.69, 11.54, 9.91], [-7.7, 7.7, 12.6], [-5.77, 9.62, 12.6], [-5.77, 9.62, 15.32], [-7.7, 7.7, 15.32], [-7.7, 7.7, 18.04], [-5.77, 9.62, 18.04], [-5.66, 9.57, 20.85], [-7.7, 7.75, 20.7], [-7.45, 7.37, 24.4], [-5.67, 9.75, 23.48], [-3.85, 7.7, 7.35], [-1.92, 5.77, 7.12], [-1.91, 5.78, 9.83], [-3.85, 7.69, 9.91], [-3.85, 3.85, 12.6], [-1.92, 5.77, 12.6], [-1.92, 5.77, 15.32], [-3.85, 3.85, 15.32], [-3.85, 3.85, 18.04], [-1.92, 5.77, 18.04], [-1.94, 5.74, 20.56], [-3.86, 3.81, 20.77], [-3.87, 3.69, 23.25], [-2.25, 5.86, 23.6], [-7.69, 7.7, 7.35], [-5.77, 5.77, 7.12], [-5.76, 5.78, 9.83], [-7.69, 7.69, 9.91], [-3.85, 7.7, 12.6], [-5.77, 5.77, 12.6], [-5.77, 5.77, 15.32], [-3.85, 7.7, 15.32], [-3.85, 7.7, 18.04], [-5.77, 5.77, 18.04], [-5.91, 5.83, 20.88], [-3.84, 7.64, 20.74], [-4.19, 7.74, 23.93], [-5.83, 5.58, 23.57], [0.0, 3.85, 7.35], [-9.62, 9.62, 7.12], [-9.61, 9.63, 9.83], [0.0, 3.84, 9.91], [0.0, 0.0, 12.6], [1.92, 1.92, 12.6], [1.92, 1.92, 15.32], [0.0, 0.0, 15.32], [0.0, 0.0, 18.04], [1.92, 1.92, 18.04], [-9.57, 9.64, 20.56], [0.02, 0.04, 20.76], [-11.43, 7.77, 23.24], [-9.19, 9.42, 23.73], [-3.85, 3.85, 7.35], [-1.92, 1.92, 7.12], [-1.91, 1.93, 9.83], [-3.85, 3.84, 9.91], [-0.0, 3.85, 12.6], [-1.92, 1.92, 12.6], [-1.92, 1.92, 15.32], [-0.0, 3.85, 15.32], [-0.0, 3.85, 18.04], [-1.92, 1.92, 18.04], [-1.9, 1.93, 20.94], [0.01, 3.85, 20.82], [-0.06, 3.79, 24.57], [-1.87, 1.94, 23.65], [-3.34, 8.16, 43.28], [0.86, 5.33, 42.69], [-0.48, 6.59, 43.17], [-2.55, 5.22, 42.24], [-0.2, 3.98, 42.15], [-2.16, 7.17, 42.06], [-2.26, 2.4, 41.31], [-5.33, 4.85, 41.21], [-1.77, 4.24, 40.83], [-3.6, 7.03, 40.73], [-1.07, 6.09, 40.39], [-3.27, 4.39, 39.65], [-4.78, 6.0, 39.67], [-0.42, 3.35, 39.61], [1.14, 5.54, 38.63], [-4.22, 2.84, 38.62], [-5.68, 4.44, 38.57], [-3.94, 6.53, 37.88], [-1.47, 5.6, 37.62], [2.32, 4.7, 37.39], [-3.55, 3.82, 37.11], [-0.92, 2.43, 36.64], [-2.94, 5.41, 36.36], [0.85, 4.5, 36.13], [-2.45, 7.42, 35.87], [-4.55, 5.69, 35.21], [-0.26, 3.44, 35.08], [-1.76, 4.61, 35.07], [-3.94, 2.96, 34.17], [-5.45, 4.13, 34.16], [-1.15, 1.87, 34.03], [0.6, 3.99, 33.37], [-2.7, 6.91, 33.11], [-2.76, 2.16, 32.88], [-4.78, 5.13, 32.6], [-2.15, 3.74, 32.13], [-4.17, 6.72, 31.85], [-0.38, 5.81, 31.62], [2.09, 4.89, 31.36], [-0.02, 3.13, 30.7], [-1.5, 4.75, 30.62], [-3.01, 5.9, 30.58], [-5.24, 4.25, 29.55], [-0.86, 1.55, 29.63], [-2.43, 3.21, 29.57], [-0.77, 5.34, 28.87], [1.8, 4.32, 28.65], [-3.89, 3.34, 28.36], [-0.35, 2.64, 28.11], [-3.42, 5.08, 27.61], [0.39, 4.21, 27.35], [-1.61, 7.27, 26.95], [-3.06, 2.3, 27.04], [-1.16, 4.64, 26.09], [-2.57, 5.96, 26.24], [-4.21, 7.19, 25.89], [2.43, 4.31, 43.28], [-4.91, 9.17, 42.69], [-6.25, 10.44, 43.17], [-8.32, 9.06, 42.24], [-5.97, 7.83, 42.15], [-7.93, 11.02, 42.06], [-8.03, 6.25, 41.31], [0.44, 1.01, 41.21], [-7.54, 8.09, 40.83], [2.17, 3.18, 40.73], [-6.85, 9.94, 40.39], [-9.04, 8.24, 39.65], [0.99, 2.16, 39.67], [-6.19, 7.19, 39.61], [-4.63, 9.39, 38.63], [-9.99, 6.69, 38.62], [0.09, 0.59, 38.57], [1.83, 2.68, 37.88], [-7.24, 9.45, 37.62], [-3.45, 8.55, 37.39], [-9.32, 7.67, 37.11], [-6.69, 6.28, 36.64], [-8.71, 9.25, 36.36], [-4.92, 8.35, 36.13], [3.32, 3.58, 35.87], [1.22, 1.85, 35.21], [-6.03, 7.29, 35.08], [-7.53, 8.46, 35.07], [-9.72, 6.81, 34.17], [-11.22, 7.98, 34.16], [-6.93, 5.72, 34.03], [-5.17, 7.84, 33.37], [-8.47, 10.76, 33.11], [-8.53, 6.01, 32.88], [0.99, 1.29, 32.6], [-7.93, 7.59, 32.13], [1.6, 2.87, 31.85], [-6.16, 9.66, 31.62], [-3.68, 8.73, 31.36], [-5.8, 6.98, 30.66], [-7.26, 8.58, 30.61], [-8.78, 9.73, 30.59], [-10.99, 8.04, 29.57], [-6.68, 5.41, 29.57], [-8.22, 7.03, 29.51], [-6.56, 9.14, 28.83], [-4.01, 8.2, 28.54], [-9.72, 7.11, 28.33], [-6.1, 6.49, 28.02], [-9.29, 8.91, 27.66], [-5.39, 8.02, 27.17], [-7.46, 11.07, 26.92], [-8.91, 6.12, 26.93], [-7.11, 8.42, 26.05], [-8.5, 9.77, 26.26], [1.4, 3.31, 26.01]], "relaxed_positions_A": [[-11.54, 7.7, 7.35], [-5.77, 9.62, 7.12], [-5.76, 9.63, 9.83], [-7.69, 11.54, 9.91], [-7.7, 7.7, 12.6], [-5.77, 9.62, 12.6], [-5.77, 9.62, 15.32], [-7.7, 7.7, 15.32], [-7.7, 7.7, 18.04], [-5.77, 9.62, 18.04], [-5.67, 9.59, 20.86], [-7.69, 7.75, 20.69], [-7.8, 6.7, 25.33], [-5.67, 9.8, 23.52], [-3.85, 7.7, 7.35], [-1.92, 5.77, 7.12], [-1.91, 5.78, 9.83], [-3.85, 7.69, 9.91], [-3.85, 3.85, 12.6], [-1.92, 5.77, 12.6], [-1.92, 5.77, 15.32], [-3.85, 3.85, 15.32], [-3.85, 3.85, 18.04], [-1.92, 5.77, 18.04], [-1.94, 5.74, 20.56], [-3.88, 3.81, 20.8], [-3.94, 3.69, 23.29], [-2.28, 5.82, 23.59], [-7.69, 7.7, 7.35], [-5.77, 5.77, 7.12], [-5.76, 5.78, 9.83], [-7.69, 7.69, 9.91], [-3.85, 7.7, 12.6], [-5.77, 5.77, 12.6], [-5.77, 5.77, 15.32], [-3.85, 7.7, 15.32], [-3.85, 7.7, 18.04], [-5.77, 5.77, 18.04], [-5.94, 5.83, 20.93], [-3.86, 7.63, 20.79], [-4.36, 7.65, 23.87], [-5.88, 5.52, 23.73], [0.0, 3.85, 7.35], [-9.62, 9.62, 7.12], [-9.61, 9.63, 9.83], [0.0, 3.84, 9.91], [0.0, 0.0, 12.6], [1.92, 1.92, 12.6], [1.92, 1.92, 15.32], [0.0, 0.0, 15.32], [0.0, 0.0, 18.04], [1.92, 1.92, 18.04], [-9.55, 9.62, 20.57], [0.02, 0.05, 20.76], [-11.39, 7.77, 23.23], [-9.19, 9.47, 23.7], [-3.85, 3.85, 7.35], [-1.92, 1.92, 7.12], [-1.91, 1.93, 9.83], [-3.85, 3.84, 9.91], [0.0, 3.85, 12.6], [-1.92, 1.92, 12.6], [-1.92, 1.92, 15.32], [0.0, 3.85, 15.32], [0.0, 3.85, 18.04], [-1.92, 1.92, 18.04], [-1.91, 1.93, 20.92], [0.01, 3.86, 20.84], [-0.06, 3.72, 24.53], [-1.87, 1.93, 23.66], [-3.32, 8.17, 43.27], [0.88, 5.34, 42.67], [-0.46, 6.61, 43.16], [-2.53, 5.23, 42.23], [-0.18, 4.0, 42.13], [-2.14, 7.19, 42.05], [-2.24, 2.41, 41.29], [-5.31, 4.87, 41.19], [-1.75, 4.26, 40.81], [-3.58, 7.05, 40.72], [-1.06, 6.1, 40.37], [-3.25, 4.41, 39.64], [-4.76, 6.02, 39.66], [-0.4, 3.36, 39.6], [1.16, 5.55, 38.62], [-4.2, 2.86, 38.61], [-5.66, 4.45, 38.56], [-3.92, 6.55, 37.86], [-1.45, 5.62, 37.6], [2.34, 4.72, 37.38], [-3.53, 3.84, 37.09], [-0.9, 2.45, 36.62], [-2.92, 5.42, 36.34], [0.87, 4.52, 36.11], [-2.43, 7.44, 35.85], [-4.53, 5.71, 35.2], [-0.24, 3.46, 35.07], [-1.74, 4.63, 35.05], [-3.92, 2.98, 34.16], [-5.43, 4.15, 34.14], [-1.13, 1.89, 34.01], [0.62, 4.01, 33.35], [-2.68, 6.93, 33.1], [-2.74, 2.18, 32.87], [-4.76, 5.15, 32.58], [-2.13, 3.76, 32.12], [-4.15, 6.73, 31.83], [-0.37, 5.83, 31.6], [2.11, 4.9, 31.34], [0.0, 3.16, 30.69], [-1.48, 4.77, 30.59], [-3.0, 5.92, 30.56], [-5.22, 4.26, 29.55], [-0.84, 1.57, 29.61], [-2.41, 3.22, 29.56], [-0.74, 5.35, 28.86], [1.82, 4.36, 28.63], [-3.88, 3.36, 28.34], [-0.31, 2.66, 28.11], [-3.41, 5.09, 27.59], [0.4, 4.23, 27.32], [-1.6, 7.28, 26.95], [-3.04, 2.33, 27.02], [-1.14, 4.66, 26.08], [-2.56, 5.98, 26.22], [-4.19, 7.23, 25.89], [2.45, 4.33, 43.27], [-4.9, 9.19, 42.67], [-6.23, 10.45, 43.16], [-8.3, 9.08, 42.23], [-5.95, 7.85, 42.13], [-7.91, 11.04, 42.05], [-8.02, 6.26, 41.29], [0.46, 1.02, 41.19], [-7.52, 8.1, 40.81], [2.19, 3.2, 40.72], [-6.83, 9.95, 40.37], [-9.02, 8.26, 39.64], [1.01, 2.17, 39.66], [-6.18, 7.21, 39.6], [-4.61, 9.4, 38.62], [-9.98, 6.7, 38.61], [0.11, 0.6, 38.56], [1.85, 2.7, 37.86], [-7.22, 9.47, 37.6], [-3.44, 8.57, 37.38], [-9.3, 7.69, 37.09], [-6.67, 6.3, 36.62], [-8.69, 9.27, 36.34], [-4.9, 8.37, 36.11], [3.34, 3.59, 35.85], [1.24, 1.86, 35.2], [-6.01, 7.3, 35.07], [-7.51, 8.47, 35.05], [-9.7, 6.82, 34.16], [-11.2, 7.99, 34.14], [-6.91, 5.74, 34.01], [-5.15, 7.86, 33.35], [-8.46, 10.77, 33.1], [-8.52, 6.03, 32.87], [1.01, 1.3, 32.58], [-7.91, 7.61, 32.12], [1.62, 2.88, 31.83], [-6.14, 9.68, 31.6], [-3.67, 8.75, 31.34], [-5.78, 7.0, 30.66], [-7.24, 8.6, 30.58], [-8.76, 9.75, 30.56], [-10.96, 8.06, 29.56], [-6.65, 5.42, 29.57], [-8.2, 7.07, 29.49], [-6.51, 9.17, 28.82], [-3.99, 8.24, 28.54], [-9.72, 7.15, 28.32], [-6.06, 6.5, 28.01], [-9.27, 8.91, 27.62], [-5.38, 8.03, 27.17], [-7.43, 11.07, 26.9], [-8.86, 6.15, 26.88], [-7.09, 8.4, 26.1], [-8.48, 9.78, 26.22], [1.43, 3.32, 26.02]], "largest_force_eV_per_A": 0.065}, "notes_on_the_results": {"warnings": ["The joined cell has rearranged, moving an atom of Li in LiBr by 2.1 Å, and another search could end elsewhere."]}, "run_times": ["structure search with the learned potential PET-MAD and D3 (182 atoms): 443 s on 16 vCPUs (AMD EPYC).", "r²SCAN+rVV10 potentials and edges of a bulk crystal in our DFT code, 2 runs (2 to 14 atoms): 5 to 9 s each on 16 vCPUs (AMD EPYC, Intel Xeon).", "HSE06 band edges of a bulk crystal in our DFT code, 2 runs (2 to 14 atoms): 5 to 10 s each on 16 vCPUs (AMD EPYC).", "r²SCAN+rVV10 relaxation of a slab in our DFT code, 3 runs (70 to 182 atoms): 27 to 500 s each on 16 vCPUs (AMD EPYC, Intel Xeon).", "r²SCAN+rVV10 single point of a slab in our DFT code, 3 runs (70 to 182 atoms): 26 to 100 s each on 16 vCPUs (AMD EPYC, Intel Xeon)."]}